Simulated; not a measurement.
{"material": "P6₃/mmc InGaO₃(10-10) on Pnma SrGd₂O₄(100)", "family": "junctions of semiconductors and insulators", "design": {"substrate": "SrGd2O4", "film": "InGaO3", "fit": 1}, "method": "One abrupt interface between two stoichiometric slabs in vacuum, at 0 K, with the film strained to the substrate. Indices are on the axes of each space group's standard setting. Each crystal was relaxed beforehand in r²SCAN+rVV10 in VASP. The learned potential PET-MAD ranked its faces and endings, and with D3 chose the arrangement, and but for magnetic metals and some other magnets set the film's thinning and inner displacements and each slab's far face, which DFT holds as they are. r²SCAN+rVV10 in our DFT code (PAW, 480 eV, dipole correction) relaxed up to 6 Å on each side of the interface, and the same atoms of each slab alone, for up to three pairs of endings. The values are those of the pair with the highest work of separation less the cost of its two cuts, which is the potential's less what the bare slabs gain in DFT. Band edges are those of the unstrained bulk crystals in HSE06, plus any spin–orbit shift from r²SCAN in VASP, lined up by the atoms' potentials in each slab's middle, and followed to the interface along any field there.", "check_against_measurements": {"summary": "The valence offsets were compared with published measurements on 103 pairs, whatever face was measured, and the conduction offsets on 40, many of them derived from measured gaps. They were 0.91 and 0.93 eV off (root mean square). Half of the valence offsets were within 0.38 eV, but 19 missed by over 1 eV, and the worst by 3.9 eV. Sorted afterwards, those with a face that is said to be made neutral by a partly filled plane, or with a warning of a field, did no better than predicting no change, and those with a gap of over 6 eV were about 1.2 eV off. The work and the dipole are unchecked. About a fifth of the library was added after this comparison: most of its magnets, ordered alloys and semimetals, every crystal of over 24 atoms, and those with Pr, Nd or a noble gas.", "properties": {"valence offset": {"bar": "missed, with a mean error in a change of 0.92 eV, against a bar of 0.35 and 1.76 for predicting no change", "least_change_taken_as_resolved": "0.95 eV"}, "conduction offset": {"bar": "missed, with a mean error in a change of 0.70 eV, against a bar of 0.35 and 1.42 for predicting no change", "least_change_taken_as_resolved": "0.95 eV"}}}, "known_limit": "Where our DFT code holds a lanthanide's 4f shell in the core, it uses pslibrary's PAW files with an added f projector. That projector was set by agreement with VASP, so a repeat in VASP isn't wholly independent.", "warnings": ["The 4f electrons of Gd are held in the core, as for a trivalent atom, by pslibrary's PAW files with an added f projector that was set by agreement with VASP.", "Only those faces of SrGd₂O₄ that have small cells were tried, so it may have one of lower energy.", "Nothing tests how far the two crystals would react in time, or whether this interface could be grown. Other faces, endings or oxygen contents can give very different values."], "caution": "Some of these results are doubtful; see the notes after them.", "substrate": {"formula": "SrGd2O4", "space_group": "Pnma", "lattice_lengths_A": [10.054, 3.45, 11.98], "face": "(100)", "cells_in_the_ending": 1, "outer_planes_before_relaxing": "Sr, O at 0.4 Å, O at 1.2 Å, Gd₂O at 1.7 Å (the cut goes through a plane of Sr₂, and leaves it partly filled, with Sr)", "on_the_relaxed_bare_face": "each element's outermost atom lies at a depth of 0.0 Å for Sr, 0.2 Å for O and 1.4 Å for Gd", "hse06_gap_eV": 5.09, "r2scan_rvv10_gap_without_spin_orbit_coupling_eV": 4.07, "spin_orbit_coupling_included": true, "bare_ionisation_energy_eV": 4.86, "bare_electron_affinity_eV": -0.23}, "film": {"formula": "InGaO3", "space_group": "P6_3/mmc", "lattice_lengths_A": [3.322, 3.322, 12.027], "face": "(10-10)", "cells_in_the_ending": 1, "outer_planes_before_relaxing": "GaO₂, In₂O₂ at 1.0 Å, GaO₂ at 1.9 Å, GaO₂ at 2.9 Å", "on_the_relaxed_bare_face": "each element's outermost atom lies at a depth of 0.0 Å for O, 0.3 Å for Ga and 1.0 Å for In", "note": "The lattice lengths are the unstrained crystal's, and the bare levels the strained film's.", "hse06_gap_eV": 3.3, "r2scan_rvv10_gap_without_spin_orbit_coupling_eV": 2.19, "spin_orbit_coupling_included": true, "bare_ionisation_energy_eV": 7.35, "bare_electron_affinity_eV": 4.05}, "fit": "1 cell of InGaO₃(10-10) on 1 of SrGd₂O₄(100), with [1-210] along [010], in 41.3 Å² and 126 atoms; the film is strained by +3.9% and −0.4% in the plane and −1.7% along its normal", "values": {"valence_offset_eV": -0.59, "conduction_offset_eV": -2.38, "work_of_separation_J_per_m2": 2.36, "shortest_distance_across_A": 1.91, "interface_dipole_eV": 1.9, "alignment": "staggered (type II), with the lower conduction edge in InGaO₃ and the higher valence edge in SrGd₂O₄"}, "standard_errors": {}, "definitions": {"valence_offset_eV": "The film's valence edge less the substrate's.", "conduction_offset_eV": "The film's conduction edge less the substrate's.", "work_of_separation_J_per_m2": "The energy to part the interface into two relaxed slabs, with the film still strained.", "shortest_distance_across_A": "The shortest distance between an atom of the substrate and one of the film.", "interface_dipole_eV": "How far joining raises the film's levels against the substrate's, from where a common vacuum level puts them."}, "search": ["the learned potential PET-MAD, with D3's dispersion, relaxed 32 placings, and has a work of separation of 2.46 J/m² for this one", "SrGd₂O₄ ends, before relaxing and in one cell of its face, in Sr, O at 0.4 Å, O at 1.2 Å, Gd₂O at 1.7 Å (the cut goes through a plane of Sr₂, and leaves it partly filled, with Sr)", "InGaO₃ ends, before relaxing and in one cell of its face, in GaO₂, In₂O₂ at 1.0 Å, GaO₂ at 1.9 Å, GaO₂ at 2.9 Å", "the potential has no spin, and was given Y in place of Gd"], "other_endings": [], "bonding": "shortest distance across 1.91 Å (Ga–O, the film's atom first); contacts within 1.17 times their covalent radii and 0.7 Å of both atoms' shortest: Ga–O 2.4 per nm² at 1.91 Å, In–O 2.4 per nm² at 2.11 Å, O–Gd 4.8 per nm² at 2.35–2.40 Å, O–Sr 4.8 per nm² at 2.65 Å, Ga–Sr 2.4 per nm² at 2.84 Å", "structure": {"cell_A": [[3.45, 0.0, 0.0], [0.0, 11.98, 0.0], [0.0, 0.0, 53.76]], "symbols": "Sr O O Gd Gd O O O O Gd Gd O O Sr Sr O O Gd Gd O O O O Gd Gd O O Sr Sr O O Gd Gd O O O O Gd Gd O O Sr Sr O O Gd Gd O O O O Gd Gd O O Sr Ga O O In In O O Ga O O Ga O O In In O O Ga O O Ga O O In In O O Ga O O Ga O O In In O O Ga O O Ga O O In In O O Ga O O Ga O O In In O O Ga O O Ga O O In In O O Ga O O", "substrate_atoms": 56, "positions_from_the_learned_potential_A": [[0.87, 7.94, 7.32], [2.59, 9.64, 7.56], [2.59, 6.23, 8.24], [0.86, 10.69, 8.77], [0.86, 4.71, 8.97], [0.86, 0.87, 8.95], [2.59, 3.56, 9.56], [0.86, 8.55, 9.75], [2.59, 11.01, 10.31], [2.59, 7.38, 10.37], [2.59, 1.35, 10.21], [0.86, 5.79, 10.83], [0.86, 2.15, 11.72], [2.59, 4.11, 12.11], [0.86, 10.27, 12.06], [2.59, 8.07, 12.45], [2.59, 11.76, 13.26], [0.86, 7.32, 13.74], [0.86, 1.35, 13.83], [0.86, 5.04, 13.85], [2.59, 2.6, 14.47], [0.86, 9.38, 14.68], [2.59, 6.94, 15.3], [2.59, 10.63, 15.32], [2.59, 4.66, 15.41], [0.86, 0.22, 15.89], [0.86, 3.84, 16.73], [0.86, 7.78, 17.09], [2.59, 1.79, 17.09], [2.59, 9.83, 17.45], [2.59, 6.21, 18.29], [0.86, 10.65, 18.77], [0.86, 4.64, 18.85], [0.86, 0.95, 18.87], [2.59, 3.39, 19.49], [0.86, 8.59, 19.71], [2.59, 11.03, 20.33], [2.59, 7.34, 20.35], [2.59, 1.33, 20.43], [0.86, 5.77, 20.91], [0.86, 2.16, 21.68], [2.58, 4.27, 22.14], [0.86, 10.21, 22.04], [2.59, 8.04, 22.49], [2.59, 11.85, 23.21], [0.86, 7.44, 23.92], [0.86, 1.38, 23.76], [0.86, 5.19, 23.97], [2.59, 2.66, 24.34], [0.86, 9.58, 24.41], [2.59, 7.16, 25.47], [2.59, 10.63, 25.21], [2.59, 4.73, 25.46], [0.86, 0.17, 25.76], [0.86, 3.6, 26.54], [2.58, 1.74, 26.82], [2.59, 1.43, 46.11], [2.59, 3.25, 46.44], [2.59, 11.59, 46.43], [0.86, 4.22, 45.43], [0.86, 10.61, 45.43], [0.86, 7.42, 45.2], [0.86, 1.43, 45.3], [2.59, 7.42, 44.54], [2.59, 5.3, 44.64], [2.59, 9.53, 44.63], [0.86, 1.43, 43.4], [0.86, 3.37, 43.44], [0.86, 11.47, 43.44], [2.59, 4.47, 42.6], [2.59, 10.36, 42.6], [2.59, 7.42, 42.58], [2.59, 1.43, 42.62], [0.86, 7.42, 41.67], [0.86, 5.47, 41.68], [0.86, 9.37, 41.68], [2.59, 1.43, 40.74], [2.59, 3.39, 40.7], [2.59, 11.45, 40.7], [0.86, 4.42, 39.77], [0.86, 10.41, 39.77], [0.86, 7.42, 39.71], [0.86, 1.43, 39.83], [2.59, 7.42, 38.8], [2.59, 5.45, 38.84], [2.59, 9.38, 38.85], [0.86, 1.43, 37.91], [0.86, 3.39, 37.87], [0.86, 11.45, 37.87], [2.59, 4.42, 36.94], [2.59, 10.41, 36.94], [2.59, 7.42, 36.88], [2.59, 1.43, 37.01], [0.86, 7.42, 35.98], [0.86, 5.45, 36.02], [0.86, 9.38, 36.02], [2.59, 1.43, 35.08], [2.59, 3.39, 35.04], [2.59, 11.45, 35.04], [0.86, 4.42, 34.11], [0.86, 10.41, 34.12], [0.86, 7.42, 34.05], [0.86, 1.43, 34.18], [2.59, 7.42, 33.15], [2.59, 5.45, 33.19], [2.59, 9.38, 33.19], [0.86, 1.44, 32.31], [0.86, 3.4, 32.18], [0.86, 11.45, 32.21], [2.59, 4.45, 31.27], [2.59, 10.42, 31.32], [2.59, 7.41, 31.22], [2.59, 1.4, 31.47], [0.86, 7.44, 30.31], [0.86, 5.51, 30.33], [0.86, 9.36, 30.43], [2.59, 1.37, 29.62], [2.59, 3.39, 29.36], [2.59, 11.34, 29.33], [0.86, 4.49, 28.46], [0.86, 10.23, 28.48], [0.86, 7.72, 28.33], [0.86, 1.36, 28.76], [2.59, 7.51, 27.35], [2.59, 5.61, 27.63], [2.59, 9.56, 27.27]], "relaxed_positions_A": [[0.87, 7.94, 7.32], [2.59, 9.64, 7.56], [2.59, 6.23, 8.24], [0.86, 10.69, 8.77], [0.86, 4.71, 8.97], [0.86, 0.87, 8.95], [2.59, 3.56, 9.56], [0.86, 8.55, 9.75], [2.59, 11.01, 10.31], [2.59, 7.38, 10.37], [2.59, 1.35, 10.21], [0.86, 5.79, 10.83], [0.86, 2.15, 11.72], [2.59, 4.11, 12.11], [0.86, 10.27, 12.06], [2.59, 8.07, 12.45], [2.59, 11.76, 13.26], [0.86, 7.32, 13.74], [0.86, 1.35, 13.83], [0.86, 5.04, 13.85], [2.59, 2.6, 14.47], [0.86, 9.38, 14.68], [2.59, 6.94, 15.3], [2.59, 10.63, 15.32], [2.59, 4.66, 15.41], [0.86, 0.22, 15.89], [0.86, 3.84, 16.73], [0.86, 7.78, 17.09], [2.59, 1.79, 17.09], [2.59, 9.83, 17.45], [2.59, 6.21, 18.29], [0.86, 10.65, 18.77], [0.86, 4.64, 18.85], [0.86, 0.95, 18.87], [2.59, 3.39, 19.49], [0.86, 8.59, 19.71], [2.59, 11.03, 20.33], [2.59, 7.34, 20.35], [2.59, 1.33, 20.43], [0.86, 5.77, 20.91], [0.86, 2.21, 21.72], [2.59, 4.26, 22.14], [0.86, 10.21, 22.06], [2.59, 8.07, 22.52], [2.59, 11.83, 23.24], [0.86, 7.43, 23.92], [0.86, 1.38, 23.8], [0.86, 5.16, 24.01], [2.59, 2.65, 24.44], [0.86, 9.58, 24.44], [2.59, 7.18, 25.55], [2.59, 10.61, 25.27], [2.59, 4.72, 25.51], [0.86, 0.18, 25.86], [0.86, 3.58, 26.64], [2.59, 1.73, 26.89], [2.59, 1.43, 46.2], [2.59, 3.25, 46.52], [2.59, 11.59, 46.52], [0.86, 4.23, 45.51], [0.86, 10.61, 45.51], [0.86, 7.43, 45.28], [0.86, 1.43, 45.38], [2.59, 7.42, 44.63], [2.59, 5.31, 44.72], [2.59, 9.54, 44.72], [0.86, 1.43, 43.49], [0.86, 3.37, 43.52], [0.86, 11.47, 43.52], [2.59, 4.48, 42.69], [2.59, 10.37, 42.69], [2.59, 7.42, 42.66], [2.59, 1.43, 42.7], [0.86, 7.42, 41.75], [0.86, 5.48, 41.76], [0.86, 9.37, 41.76], [2.59, 1.43, 40.83], [2.59, 3.4, 40.78], [2.59, 11.45, 40.78], [0.86, 4.43, 39.86], [0.86, 10.42, 39.86], [0.86, 7.42, 39.8], [0.86, 1.43, 39.92], [2.59, 7.42, 38.89], [2.59, 5.46, 38.93], [2.59, 9.39, 38.93], [0.86, 1.43, 38.0], [0.86, 3.4, 37.96], [0.86, 11.45, 37.95], [2.59, 4.43, 37.03], [2.59, 10.42, 37.03], [2.59, 7.42, 36.97], [2.59, 1.43, 37.09], [0.86, 7.42, 36.06], [0.86, 5.46, 36.1], [0.86, 9.39, 36.1], [2.59, 1.43, 35.17], [2.59, 3.4, 35.13], [2.59, 11.45, 35.13], [0.86, 4.43, 34.2], [0.86, 10.42, 34.2], [0.86, 7.42, 34.14], [0.86, 1.43, 34.26], [2.59, 7.42, 33.23], [2.59, 5.46, 33.27], [2.59, 9.39, 33.27], [0.86, 1.44, 32.38], [0.86, 3.4, 32.28], [0.86, 11.46, 32.3], [2.59, 4.46, 31.35], [2.59, 10.42, 31.39], [2.59, 7.42, 31.31], [2.59, 1.4, 31.56], [0.86, 7.44, 30.38], [0.86, 5.52, 30.43], [0.86, 9.37, 30.52], [2.59, 1.38, 29.7], [2.59, 3.39, 29.46], [2.59, 11.35, 29.43], [0.86, 4.5, 28.54], [0.86, 10.24, 28.56], [0.86, 7.72, 28.42], [0.86, 1.36, 28.86], [2.59, 7.51, 27.43], [2.59, 5.62, 27.74], [2.59, 9.56, 27.37]], "largest_force_eV_per_A": 0.065}, "notes_on_the_results": {"warnings": ["SrGd₂O₄'s bare levels, and so the dipole, are those of its partly filled plane, and may be far from a real surface's. So may the line-up, where the crystals hardly bond."]}, "run_times": ["structure search with the learned potential PET-MAD and D3 (126 atoms): 411 s on 16 vCPUs (AMD EPYC).", "r²SCAN+rVV10 potentials and edges of a bulk crystal in our DFT code (28 atoms): 7 s on 16 vCPUs (AMD EPYC).", "HSE06 band edges of a bulk crystal in our DFT code (28 atoms): 85 s on 60 vCPUs (AMD EPYC).", "r²SCAN+rVV10 potentials and edges of a bulk crystal in our DFT code (10 atoms): 6 s on 16 vCPUs (AMD EPYC).", "HSE06 band edges of a bulk crystal in our DFT code (10 atoms): 8 s on 16 vCPUs (AMD EPYC).", "r²SCAN+rVV10 relaxation of a slab in our DFT code, 2 runs (56 to 126 atoms): 304 to 3,122 s each on 16 vCPUs (Intel Xeon).", "r²SCAN+rVV10 single point of a slab in our DFT code, 2 runs (56 to 126 atoms): 54 to 405 s each on 16 vCPUs (AMD EPYC, Intel Xeon).", "r²SCAN+rVV10 relaxation of a slab in our DFT code (70 atoms): 102 s on 16 vCPUs (Intel Xeon).", "r²SCAN+rVV10 single point of a slab in our DFT code (70 atoms): 34 s on 16 vCPUs (Intel Xeon)."]}